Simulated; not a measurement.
{"series": "Reactions of RhCl(PF3) in the gas: oxidative addition", "what_changes": "the other molecule", "about": "These values are gathered from the members' own records, and the series may have further members that aren't given here. A pair of members is compared in the methods that have both. The methods disagree on it if two put it in opposite orders, each by more than any stated margin, and it's otherwise too close to tell if one is within that margin. Signs are counted likewise. A percentage is null where the mean size is within the margin. Agreement between methods doesn't show that they're right.", "quantities": [{"quantity": "the reaction's enthalpy at 298 K, in kJ/mol", "methods_and_checks": ["Single points in def2-TZVPD in PySCF, on ωB97X-D3(BJ) structures (or in a few cases ωB97X-V's) that the learned potential OrbMol-v2 proposed, with harmonic thermal terms. Each is one reaction of free molecules in the gas, which was listed by rule, and the pair may react faster in another way. Against measurements on small molecules, ωB97M-V missed three of our five marks. Its reaction enthalpies are off by 7 kJ/mol on average (8%) in 27 cases with no transition metal, which passed, and by 20 (24%) in 14 with one, which missed. Its 16 rates of abstraction are off threefold on average, which passed. Its 12 other rates are off twentyfold, and their changes between like cases by 106%, which missed. The worst are its only two of transition metals: Ti(NMe2)4 with NH3 is ten million times too slow, for no known reason, and Fe(CO)4 with H2, which changes spin, 20,000 times too fast. Its 20 activation energies are off by 7 kJ/mol (42%), which missed. In that order CCSD(T), which lacks that Ti case, is off by 6%, 16%, elevenfold, eightfold and 21%. Four more cases have no calculated rate. Nearly all the rates are of silanes and germanes, and none is of Mo, W, Ru, Rh or Ir, nor of an exchange between centres, a silylation, an addition to an oxo or a transfer of O."], "members": [{"member": "RhCl(PF3) + CH3CH2I → Rh(C2H5)ClI(PF3) (RhCl(PF3) as a triplet)", "note": "Its own record has doubts.", "ωB97M-V": -168.2, "PW6B95-D3(BJ)": -180.9, "PBE0-D3(BJ)": -181.5, "r²SCAN-D4": -219.7}, {"member": "RhCl(PF3) + CH3OH → RhH(CH3O)Cl(PF3) (RhCl(PF3) as a triplet)", "note": "Its own record has doubts.", "ωB97M-V": -26.3, "PW6B95-D3(BJ)": -33.1, "PBE0-D3(BJ)": -37.4, "r²SCAN-D4": -88.2}, {"member": "RhCl(PF3) + CH4 → RhH(CH3)Cl(PF3) (RhCl(PF3) as a triplet)", "note": "Its own record has doubts.", "ωB97M-V": -41.8, "PW6B95-D3(BJ)": -46.6, "PBE0-D3(BJ)": -55.2, "r²SCAN-D4": -91.3}, {"member": "RhCl(PF3) + Cl2 → RhCl3(PF3) (RhCl(PF3) as a triplet)", "note": "Its own record has doubts.", "ωB97M-V": -228.8, "PW6B95-D3(BJ)": -237.6, "PBE0-D3(BJ)": -240.0, "r²SCAN-D4": -289.5}, {"member": "RhCl(PF3) + GeH4 → RhH(GeH3)Cl(PF3) (RhCl(PF3) as a triplet)", "note": "Its own record has doubts.", "ωB97M-V": -159.3, "PW6B95-D3(BJ)": -168.8, "PBE0-D3(BJ)": -175.4, "r²SCAN-D4": -206.5}, {"member": "RhCl(PF3) + H2 → RhH2Cl(PF3) (RhCl(PF3) as a triplet)", "note": "Its own record has doubts.", "ωB97M-V": -111.7, "PW6B95-D3(BJ)": -112.3, "PBE0-D3(BJ)": -123.4, "r²SCAN-D4": -153.3}, {"member": "RhCl(PF3) + H2O → RhH(OH)Cl(PF3) (RhCl(PF3) as a triplet)", "note": "Its own record has doubts.", "ωB97M-V": -16.9, "PW6B95-D3(BJ)": -20.9, "PBE0-D3(BJ)": -24.3, "r²SCAN-D4": -72.0}, {"member": "RhCl(PF3) + H2S → RhH(SH)Cl(PF3) (RhCl(PF3) as a triplet)", "note": "Its own record has doubts.", "ωB97M-V": -96.3, "PW6B95-D3(BJ)": -106.3, "PBE0-D3(BJ)": -115.1, "r²SCAN-D4": -153.4}, {"member": "RhCl(PF3) + HBr → RhHBrCl(PF3) (RhCl(PF3) as a triplet)", "note": "Its own record has doubts.", "ωB97M-V": -128.5, "PW6B95-D3(BJ)": -136.4, "PBE0-D3(BJ)": -142.0, "r²SCAN-D4": -178.4}, {"member": "RhCl(PF3) + HCl → RhHCl2(PF3) (RhCl(PF3) as a triplet)", "note": "Its own record has doubts.", "ωB97M-V": -106.1, "PW6B95-D3(BJ)": -111.9, "PBE0-D3(BJ)": -117.1, "r²SCAN-D4": -156.0}, {"member": "RhCl(PF3) + HF → RhHClF(PF3) (RhCl(PF3) as a triplet)", "note": "Its own record has doubts.", "ωB97M-V": -31.6, "PW6B95-D3(BJ)": -33.7, "PBE0-D3(BJ)": -34.2, "r²SCAN-D4": -83.3}, {"member": "RhCl(PF3) + HI → RhHClI(PF3) (RhCl(PF3) as a triplet)", "note": "Its own record has doubts.", "ωB97M-V": -144.2, "PW6B95-D3(BJ)": -156.3, "PBE0-D3(BJ)": -162.3, "r²SCAN-D4": -197.2}, {"member": "RhCl(PF3) + N2H4 → Rh(NH2)2Cl(PF3) (RhCl(PF3) as a triplet)", "note": "Its own record has doubts.", "ωB97M-V": -162.2, "PW6B95-D3(BJ)": -177.3, "PBE0-D3(BJ)": -177.4, "r²SCAN-D4": -244.5}, {"member": "RhCl(PF3) + NH3 → RhH(NH2)Cl(PF3) (RhCl(PF3) as a triplet)", "note": "Its own record has doubts.", "ωB97M-V": -20.8, "PW6B95-D3(BJ)": -26.1, "PBE0-D3(BJ)": -33.0, "r²SCAN-D4": -76.2}, {"member": "RhCl(PF3) + PH3 → RhH(PH2)Cl(PF3) (RhCl(PF3) as a triplet)", "note": "Its own record has doubts.", "ωB97M-V": -127.0, "PW6B95-D3(BJ)": -139.5, "PBE0-D3(BJ)": -148.2, "r²SCAN-D4": -184.7}, {"member": "RhCl(PF3) + SiH2Cl2 → Rh(SiH2Cl)Cl2(PF3) (RhCl(PF3) as a triplet)", "note": "Its own record has doubts.", "ωB97M-V": -89.5, "PW6B95-D3(BJ)": -101.0, "PBE0-D3(BJ)": -104.7, "r²SCAN-D4": -139.7}, {"member": "RhCl(PF3) + SiH2Cl2 → RhH(SiHCl2)Cl(PF3) (RhCl(PF3) as a triplet)", "note": "Its own record has doubts.", "ωB97M-V": -176.7, "PW6B95-D3(BJ)": -185.7, "PBE0-D3(BJ)": -193.5, "r²SCAN-D4": -226.6}, {"member": "RhCl(PF3) + SiH4 → RhH(SiH3)Cl(PF3) (RhCl(PF3) as a triplet)", "note": "Its own record has doubts.", "ωB97M-V": -162.8, "PW6B95-D3(BJ)": -170.6, "PBE0-D3(BJ)": -179.3, "r²SCAN-D4": -210.7}, {"member": "RhCl(PF3) + SiHCl3 → RhH(SiCl3)Cl(PF3) (RhCl(PF3) as a triplet)", "note": "Its own record has doubts.", "ωB97M-V": -168.6, "PW6B95-D3(BJ)": -177.9, "PBE0-D3(BJ)": -185.9, "r²SCAN-D4": -219.8}], "agreement": {"margin": 4.0, "all methods": {"on_each_member's_sign": {"agree": 19, "disagree": 0}, "on_each_pair's_order": {"agree": 155, "disagree": 4, "too_close_to_tell": 12}}, "PW6B95-D3(BJ) against ωB97M-V": {"on_each_member's_sign": {"agree": 19, "disagree": 0}, "on_each_pair's_order": {"agree": 161, "disagree": 0, "too_close_to_tell": 10}, "mean_difference": -8.19, "mean_absolute_difference_as_percent_of_the_mean_size": 7.2, "mean_absolute_difference_in_changes_between_members_as_percent_of_their_mean_size": 6.2}, "PBE0-D3(BJ) against ωB97M-V": {"on_each_member's_sign": {"agree": 19, "disagree": 0}, "on_each_pair's_order": {"agree": 161, "disagree": 0, "too_close_to_tell": 10}, "mean_difference": -13.8, "mean_absolute_difference_as_percent_of_the_mean_size": 12.1, "mean_absolute_difference_in_changes_between_members_as_percent_of_their_mean_size": 6.7}, "r²SCAN-D4 against ωB97M-V": {"on_each_member's_sign": {"agree": 19, "disagree": 0}, "on_each_pair's_order": {"agree": 157, "disagree": 4, "too_close_to_tell": 10}, "mean_difference": -53.9, "mean_absolute_difference_as_percent_of_the_mean_size": 47.2, "mean_absolute_difference_in_changes_between_members_as_percent_of_their_mean_size": 11.4}}}, {"quantity": "the enthalpy of the fastest path's highest saddle over the free reactants at 298 K, in kJ/mol", "methods_and_checks": ["Single points in def2-TZVPD in PySCF, on ωB97X-D3(BJ) structures (or in a few cases ωB97X-V's) that the learned potential OrbMol-v2 proposed, with harmonic thermal terms. Each is one reaction of free molecules in the gas, which was listed by rule, and the pair may react faster in another way. Against measurements on small molecules, ωB97M-V missed three of our five marks. Its reaction enthalpies are off by 7 kJ/mol on average (8%) in 27 cases with no transition metal, which passed, and by 20 (24%) in 14 with one, which missed. Its 16 rates of abstraction are off threefold on average, which passed. Its 12 other rates are off twentyfold, and their changes between like cases by 106%, which missed. The worst are its only two of transition metals: Ti(NMe2)4 with NH3 is ten million times too slow, for no known reason, and Fe(CO)4 with H2, which changes spin, 20,000 times too fast. Its 20 activation energies are off by 7 kJ/mol (42%), which missed. In that order CCSD(T), which lacks that Ti case, is off by 6%, 16%, elevenfold, eightfold and 21%. Four more cases have no calculated rate. Nearly all the rates are of silanes and germanes, and none is of Mo, W, Ru, Rh or Ir, nor of an exchange between centres, a silylation, an addition to an oxo or a transfer of O."], "members": [{"member": "RhCl(PF3) + CH3CH2I → Rh(C2H5)ClI(PF3) (RhCl(PF3) as a triplet)", "note": "Its own record has doubts.", "ωB97M-V": -34.9, "PW6B95-D3(BJ)": -56.4, "PBE0-D3(BJ)": -51.7, "r²SCAN-D4": -82.4}, {"member": "RhCl(PF3) + CH3OH → RhH(CH3O)Cl(PF3) (RhCl(PF3) as a triplet)", "note": "Its own record has doubts.", "ωB97M-V": 27.6, "PW6B95-D3(BJ)": 18.8, "PBE0-D3(BJ)": 14.5, "r²SCAN-D4": -34.0}, {"member": "RhCl(PF3) + CH4 → RhH(CH3)Cl(PF3) (RhCl(PF3) as a triplet)", "note": "Its own record has doubts.", "ωB97M-V": 12.2, "PW6B95-D3(BJ)": 7.7, "PBE0-D3(BJ)": 0.0, "r²SCAN-D4": -24.5}, {"member": "RhCl(PF3) + H2O → RhH(OH)Cl(PF3) (RhCl(PF3) as a triplet)", "note": "Its own record has doubts.", "ωB97M-V": 34.2, "PW6B95-D3(BJ)": 26.9, "PBE0-D3(BJ)": 22.7, "r²SCAN-D4": -21.3}, {"member": "RhCl(PF3) + H2S → RhH(SH)Cl(PF3) (RhCl(PF3) as a triplet)", "note": "Its own record has doubts.", "ωB97M-V": -76.2, "PW6B95-D3(BJ)": -91.0, "PBE0-D3(BJ)": -99.6, "r²SCAN-D4": -133.7}, {"member": "RhCl(PF3) + HF → RhHClF(PF3) (RhCl(PF3) as a triplet)", "note": "Its own record has doubts.", "ωB97M-V": 33.9, "PW6B95-D3(BJ)": 27.6, "PBE0-D3(BJ)": 26.4, "r²SCAN-D4": -19.6}, {"member": "RhCl(PF3) + NH3 → RhH(NH2)Cl(PF3) (RhCl(PF3) as a triplet)", "note": "Its own record has doubts.", "ωB97M-V": 18.6, "PW6B95-D3(BJ)": 12.3, "PBE0-D3(BJ)": 4.9, "r²SCAN-D4": -31.1}, {"member": "RhCl(PF3) + SiH2Cl2 → Rh(SiH2Cl)Cl2(PF3) (RhCl(PF3) as a triplet)", "note": "Its own record has doubts.", "ωB97M-V": -75.1, "PW6B95-D3(BJ)": -90.5, "PBE0-D3(BJ)": -88.3, "r²SCAN-D4": -117.5}], "agreement": {"margin": 4.0, "all methods": {"on_each_member's_sign": {"agree": 3, "disagree": 5}, "on_each_pair's_order": {"agree": 22, "disagree": 2, "too_close_to_tell": 4}}, "PW6B95-D3(BJ) against ωB97M-V": {"on_each_member's_sign": {"agree": 8, "disagree": 0}, "on_each_pair's_order": {"agree": 26, "disagree": 0, "too_close_to_tell": 2}, "mean_difference": -10.6, "mean_absolute_difference_as_percent_of_the_mean_size": 27.2, "mean_absolute_difference_in_changes_between_members_as_percent_of_their_mean_size": 12.7}, "PBE0-D3(BJ) against ωB97M-V": {"on_each_member's_sign": {"agree": 7, "disagree": 0, "too_close_to_tell": 1}, "on_each_pair's_order": {"agree": 26, "disagree": 0, "too_close_to_tell": 2}, "mean_difference": -13.9, "mean_absolute_difference_as_percent_of_the_mean_size": 35.6, "mean_absolute_difference_in_changes_between_members_as_percent_of_their_mean_size": 9.4}, "r²SCAN-D4 against ωB97M-V": {"on_each_member's_sign": {"agree": 3, "disagree": 5}, "on_each_pair's_order": {"agree": 22, "disagree": 2, "too_close_to_tell": 4}, "mean_difference": -50.5, "mean_absolute_difference_as_percent_of_the_mean_size": 129.3, "mean_absolute_difference_in_changes_between_members_as_percent_of_their_mean_size": 18.4}}}]}